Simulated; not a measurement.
{"property": "segregation of a dopant, solute or vacancy to a planar fault", "host": "W", "host_structure": "bcc", "fault": "top of the slip by 1/2[1 -1 1] on (1 1 0)", "guest": "Cr on a site of W", "series": ["Guests on sites of W at the top of the slip by 1/2[1 -1 1] on (1 1 0) in bcc W"], "definition": "A segregation energy is that of the cell with the guest at a site, less that with it at the reference, 10.2 Å from the fault's middle. A negative one means that the fault binds the guest. The crystal has slipped by 0.50 of the vector, where its energy is highest, so a negative one lowers the barrier to slip.", "method": "r²SCAN, with plane waves and PAW, in a fixed periodic cell of 120 sites, in which the faults lie 23 Å apart and the guest 9.0 Å from its images. The learned potential PET-MAD, which knows no charge, relaxed 15 starts, with the guest or its neighbours pushed off each site. r²SCAN relaxed every atom, from each ideal site, keeping each start's symmetry, with each atomic plane's centre held sideways. The plane waves faded out smoothly about a cutoff of 480 eV, with Gaussian smearing of 0.2 eV, and energies are taken to zero width. It was relaxed on 4×3×1 k-points, and its energy is on 7×6×2 (generalised). The DFT code's search for lower electronic states ran on each final structure, on the coarser mesh, and included magnetic ones. PBEsol and RPBE repeated the main sites as single points on r²SCAN's structures, at 390 and 390 eV. The structures were scaled by 0.995 for PBEsol and 1.009 for RPBE, which brings the pure host to that functional's own volume. There is no spin–orbit coupling, and no vibration or temperature. Neighbours are listed out to 3.35 Å, or to 1.22 times the nearest one's distance if that is more. The ideal sites, and any forms of the potential's, were relaxed both from a moment of 3.5 μB on the guest and from none.", "known_errors": "These segregation energies haven't been checked against measurements. Wider or longer cells, or denser k-meshes, moved the energies of ten substitutional solutes in nonmagnetic elemental metals by 0.005 eV (5%) on average, and at most by 0.02. Larger cells weren't tried in compounds. A search with three times the starts and no symmetry changed one of 13 cases drawn at random, none of them an interstitial, by over 0.01 eV. That was Ni in TiN, by 0.06, which can leave its site in several directions. A metal's expansion is an estimate, corrected by the finer mesh's stress and a guessed stiffness, and can differ by 0.05 Å from its relaxed structure's.", "doubts": ["Some of these results are doubtful; see the notes after them."], "segregation_energy_on_the_site_nearest_the_fault's_middle_eV": {"r2SCAN": -0.15, "PBEsol": -0.114, "RPBE": -0.114}, "agreement": "The methods agree on the sign. They span 0.036, or 29% of their mean size.", "sites": [{"height_ang": -1.22, "segregation_energy_eV": {"r2SCAN": -0.15, "PBEsol": -0.114, "RPBE": -0.114}, "r2SCAN": {"without_the_guest": {"neighbours_ang": "6 W at 2.744, 2 W at 2.796, 4 W at 3.169", "bader_charge_e": 0.0}, "neighbours_ang": "2 W at 2.657, 2 W at 2.707, 2 W at 2.724, 2 W at 2.809, 2 W at 3.095, 2 W at 3.139", "move_off_the_site_ang": 0.09, "bader_charge_e": 0.42, "moment_muB": 1.56, "segregation_on_the_coarser_mesh_eV": -0.158}}, {"height_ang": -3.46, "segregation_energy_eV": {"r2SCAN": -0.043, "PBEsol": -0.038, "RPBE": -0.041}, "r2SCAN": {"without_the_guest": {"neighbours_ang": "2 W at 2.738, 6 W at 2.744, 2 W at 3.164, 4 W at 3.169", "bader_charge_e": 0.0}, "neighbours_ang": "2 W at 2.700, 2 W at 2.712, 4 W at 2.719, 2 W at 3.142, 4 W at 3.156", "move_off_the_site_ang": 0.01, "bader_charge_e": 0.39, "segregation_on_the_coarser_mesh_eV": -0.044}}, {"height_ang": -5.69, "segregation_energy_eV": {"r2SCAN": -0.002}, "r2SCAN": {"without_the_guest": {"neighbours_ang": "2 W at 2.738, 6 W at 2.744, 4 W at 3.166, 2 W at 3.169", "bader_charge_e": 0.0}, "neighbours_ang": "2 W at 2.707, 2 W at 2.712, 4 W at 2.718, 4 W at 3.149, 2 W at 3.157", "move_off_the_site_ang": 0.0, "bader_charge_e": 0.39, "segregation_on_the_coarser_mesh_eV": -0.005}}, {"height_ang": -7.93, "segregation_energy_eV": {"r2SCAN": 0.009}, "r2SCAN": {"without_the_guest": {"neighbours_ang": "8 W at 2.745, 6 W at 3.169", "bader_charge_e": 0.0}, "neighbours_ang": "4 W at 2.713, 4 W at 2.718, 6 W at 3.154", "move_off_the_site_ang": 0.0, "bader_charge_e": 0.39, "segregation_on_the_coarser_mesh_eV": 0.013}}, {"height_ang": -10.18, "role": "the reference", "stands_at_eV": 0.0, "r2SCAN": {"without_the_guest": {"neighbours_ang": "8 W at 2.744, 6 W at 3.169", "bader_charge_e": 0.0}, "neighbours_ang": "2 W at 2.711, 6 W at 2.717, 4 W at 3.153, 2 W at 3.156", "move_off_the_site_ang": 0.0, "bader_charge_e": 0.39}}], "change_in_the_fault's_energy_for_each_percent_of_those_sites_mJ_per_m2": {"about": "It's an estimate for dilute guests spread at random, with no segregation. One part sums the energies on the 6 atomic planes of W nearest the fault, and is uncertain by about 1.2, from the reference alone. The other is from the clean fault's energies in the DFT code under biaxial strains of ±2%, as each per cent changes the lattice by −0.078%, taken as alike along all axes.", "r2SCAN": -10.3, "its_parts": {"from_the_sites": -8.8, "from_the_lattice": -1.5}}, "relaxation_volume_at_the_reference_from_the_cell's_pressure_r2SCAN_ang3": -3.7, "clean_fault_r2SCAN": {"energy_mJ_per_m2": 1942, "expansion_along_the_normal_ang": 0.18, "volume_for_each_site_ang3": 16.04}, "perfect_crystal_r2SCAN": {"space_group": "Im-3m (229)", "unstrained_cell_to_which_the_indices_refer": {"a_ang": 3.169, "b_ang": 3.169, "c_ang": 3.169, "alpha": 90.0, "beta": 90.0, "gamma": 90.0}, "bulk_modulus_at_fixed_shape_and_sites_GPa": 319}, "structures_r2SCAN": {"about": "The atoms are those nearest the guest, in Å from it, with z along the fault's normal.", "cell_ang": [[7.318, -5.175, 0.0], [1.83, 10.35, 0.0], [0.457, -1.294, 22.59]], "at_a_height_of_-1.22_ang": ["Cr 0.000 0.000 0.000", "W 0.912 1.288 -2.136", "W -0.911 -1.290 -2.137", "W -0.904 2.547 0.109", "W 0.906 -2.550 0.108", "W -2.723 0.003 0.087", "W 2.724 -0.005 0.088", "W -1.358 0.009 2.459", "W 1.357 -0.011 2.460", "W -1.821 1.288 -2.143", "W 1.823 -1.290 -2.143", "W -1.815 -2.560 0.102", "W 1.817 2.558 0.103", "W 0.460 2.604 2.543", "W -0.459 -2.606 2.542", "W -2.283 2.585 2.528", "W 2.287 -2.587 2.526", "W 0.001 -0.001 -4.377", "W 0.003 3.875 -2.137", "W -0.001 -3.876 -2.138", "W 3.659 1.292 -2.140", "W -3.658 -1.294 -2.140", "W 3.661 -2.588 0.094", "W 4.114 0.004 2.520", "W -3.198 -2.588 2.533", "W 3.201 2.587 2.532", "W 0.456 -1.289 4.751", "W -0.454 1.287 4.752"], "at_the_reference": ["Cr 0.000 0.000 0.000", "W 0.906 1.280 -2.212", "W -0.906 -1.280 -2.212", "W -0.905 -1.281 2.217", "W 0.906 1.281 2.217", "W -0.906 2.562 0.001", "W 2.718 -0.001 0.001", "W 0.906 -2.562 0.001", "W -2.718 0.001 0.001", "W -1.822 1.288 -2.225", "W 1.822 -1.288 -2.225", "W -1.822 1.288 2.230", "W 1.822 -1.289 2.230", "W 1.822 2.577 0.001", "W -1.822 -2.577 0.001", "W 0.000 0.000 -4.469", "W 0.000 0.000 4.470", "W 0.000 3.876 -2.231", "W 3.654 1.292 -2.231", "W -3.654 -1.292 -2.231", "W 0.000 -3.876 -2.231", "W 3.654 1.292 2.236", "W 0.000 3.876 2.236", "W 0.000 -3.876 2.236", "W -3.654 -1.292 2.236", "W -3.659 2.587 0.001"]}, "notes_on_the_results": {"doubts": ["The guest's moment differs by over 1 μB between sites, so their energies are of unlike magnetic states.", "In PBEsol the largest moments at the main sites are 0, 0 and 0 μB, unlike r²SCAN's, so its energies are of another magnetic state.", "In RPBE the largest moments at the main sites are 0, 0 and 0 μB, unlike r²SCAN's, so its energies are of another magnetic state."]}, "run_times": ["r²SCAN relaxation of the perfect crystal, in the DFT code (1 atoms): 11 s on 8 vCPUs (AMD EPYC).", "r²SCAN single points of the perfect crystal, in the DFT code (10 atoms): 65 s on 8 vCPUs (AMD EPYC).", "r²SCAN relaxations and single points along a slip, in the DFT code (10 atoms): 634 s on 16 vCPUs (AMD EPYC).", "a search of a guest's sites and forms on the learned potential PET-MAD (120 atoms): 43 s on 16 vCPUs (AMD EPYC).", "r²SCAN runs of the wide cell without a guest, in the DFT code, 2 runs (120 atoms): 448 to 864 s each on 16 vCPUs (AMD EPYC, Intel Xeon).", "r²SCAN relaxation and single point of a guest at one site, in the DFT code, 4 runs (120 atoms): 95 to 202 s each on one H100.", "r²SCAN relaxation and single point of a guest at one site, in the DFT code, 4 runs (120 atoms): 2,292 to 5,288 s each on 16 vCPUs (AMD EPYC, Intel Xeon).", "r²SCAN relaxation and single point of a guest at one site, in the DFT code, 2 runs (120 atoms): 2,543 to 2,912 s each on 32 vCPUs (Intel Xeon 6975P-C).", "PBEsol search for the perfect crystal's volume, in the DFT code (1 atoms): 5 s on 8 vCPUs (AMD EPYC).", "PBEsol single points on r²SCAN's structures, in the DFT code, 2 runs (120 atoms): 720 to 956 s each on 16 vCPUs (AMD EPYC).", "PBEsol single points on r²SCAN's structures, in the DFT code (120 atoms): 42 s on one H100.", "RPBE search for the perfect crystal's volume, in the DFT code (1 atoms): 5 s on 8 vCPUs (AMD EPYC).", "RPBE single points on r²SCAN's structures, in the DFT code, 2 runs (120 atoms): 874 to 1,065 s each on 16 vCPUs (AMD EPYC, Intel Xeon).", "RPBE single points on r²SCAN's structures, in the DFT code (120 atoms): 54 s on one H100."]}